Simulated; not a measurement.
{"material": "R-3m GeSb₂Te₄(0001) on P4₂/nmc HgI₂(001)", "family": "junctions of semiconductors and insulators", "design": {"substrate": "HgI2", "film": "GeSb2Te4", "fit": 1}, "method": "One abrupt interface between two stoichiometric slabs in vacuum, at 0 K, with the film strained to the substrate. Indices are on the axes of each space group's standard setting. Each crystal was relaxed beforehand in r²SCAN+rVV10 in VASP. The learned potential PET-MAD ranked its faces and endings, and with D3 chose the arrangement, and but for magnetic metals and some other magnets set the film's thinning and inner displacements and each slab's far face, which DFT holds as they are. r²SCAN+rVV10 in our DFT code (PAW, 480 eV, dipole correction) relaxed up to 6 Å on each side of the interface, and the same atoms of each slab alone, for up to three pairs of endings. The values are those of the pair with the highest work of separation less the cost of its two cuts, which is the potential's less what the bare slabs gain in DFT. Band edges are those of the unstrained bulk crystals in HSE06, plus any spin–orbit shift, lined up by the atoms' potentials in each slab's middle, and followed to the interface along any field there. The spin–orbit shifts of GeSb₂Te₄ are HSE06's own, on that build. They're how far the whole zone's edges move, against the mean potential, when the coupling is turned on. The spin–orbit shifts of HgI₂ are from r²SCAN in VASP.", "check_against_measurements": {"summary": "The valence offsets were compared with published measurements on 103 pairs, whatever face was measured, and the conduction offsets on 40, many of them derived from measured gaps. They were 0.91 and 0.93 eV off (root mean square). Half of the valence offsets were within 0.38 eV, but 19 missed by over 1 eV, and the worst by 3.9 eV. Sorted afterwards, those with a face that is said to be made neutral by a partly filled plane, or with a warning of a field, did no better than predicting no change, and those with a gap of over 6 eV were about 1.2 eV off. The work and the dipole are unchecked. About a fifth of the library was added after this comparison: most of its magnets, ordered alloys and semimetals, every crystal of over 24 atoms, and those with Pr, Nd or a noble gas.", "properties": {"valence offset": {"bar": "missed, with a mean error in a change of 0.92 eV, against a bar of 0.35 and 1.76 for predicting no change", "least_change_taken_as_resolved": "0.95 eV"}, "conduction offset": {"bar": "missed, with a mean error in a change of 0.70 eV, against a bar of 0.35 and 1.42 for predicting no change", "least_change_taken_as_resolved": "0.95 eV"}}}, "known_limit": "Our DFT code often warns that a k-mesh, which is shifted off Γ, lacks the crystal's symmetry. For 107 bulk crystals with that warning, the HSE06 gaps were within 0.1 eV of VASP's. Its effect on the slabs is untested.", "warnings": ["GeSb₂Te₄ is a small ordered cell, which stands for a crystal whose mixed atoms are usually disordered. Its gap and band edges may differ from a random one's by a few tenths of an eV.", "Nothing tests how far the two crystals would react in time, or whether this interface could be grown. Other faces, endings or oxygen contents can give very different values."], "caution": "Some of these results are doubtful; see the notes after them.", "substrate": {"formula": "HgI2", "space_group": "P4_2/nmc", "lattice_lengths_A": [4.403, 4.403, 12.571], "face": "(001)", "cells_in_the_ending": 1, "outer_planes_before_relaxing": "I, Hg at 1.8 Å", "on_the_relaxed_bare_face": "each element's outermost atom lies at a depth of 0.0 Å for I and 1.8 Å for Hg", "hse06_gap_eV": 1.77, "r2scan_rvv10_gap_without_spin_orbit_coupling_eV": 1.47, "spin_orbit_coupling_included": true, "bare_ionisation_energy_eV": 6.25, "bare_electron_affinity_eV": 4.48}, "film": {"formula": "GeSb2Te4", "space_group": "R-3m", "lattice_lengths_A": [4.26, 4.26, 41.25], "face": "(0001)", "cells_in_the_ending": 1, "outer_planes_before_relaxing": "Te, Sb at 1.7 Å", "on_the_relaxed_bare_face": "each element's outermost atom lies at a depth of 0.0 Å for Te, 1.7 Å for Sb and 5.3 Å for Ge", "note": "The lattice lengths are the unstrained crystal's, and the bare levels the strained film's.", "hse06_gap_eV": 0.12, "r2scan_rvv10_gap_without_spin_orbit_coupling_eV": 0.31, "spin_orbit_coupling_included": true, "bare_ionisation_energy_eV": 4.66, "bare_electron_affinity_eV": 4.54}, "fit": "6 cells of GeSb₂Te₄(0001) on 5 of HgI₂(001), with [1-210] along [100], in 96.9 Å² and 144 atoms; the film is strained by +3.4% and −0.5% in the plane and −1.5% along its normal", "values": {"valence_offset_eV": 1.56, "conduction_offset_eV": -0.09, "work_of_separation_J_per_m2": 0.19, "shortest_distance_across_A": 3.82, "interface_dipole_eV": -0.03, "alignment": "between types I and II, as the two conduction edges are nearly level"}, "standard_errors": {"valence_offset_eV": 0.2, "conduction_offset_eV": 0.2, "interface_dipole_eV": 0.2}, "definitions": {"valence_offset_eV": "The film's valence edge less the substrate's.", "conduction_offset_eV": "The film's conduction edge less the substrate's.", "work_of_separation_J_per_m2": "The energy to part the interface into two relaxed slabs, with the film still strained.", "shortest_distance_across_A": "The shortest distance between an atom of the substrate and one of the film.", "interface_dipole_eV": "How far joining raises the film's levels against the substrate's, from where a common vacuum level puts them.", "standard_errors": "Rough allowances for tied endings, a field in a slab, charge in r²SCAN's bands or a semimetal's gap on the k-mesh. They aren't statistical, and leave out the method's own error."}, "search": ["the learned potential PET-MAD, with D3's dispersion, relaxed 32 placings, and has a work of separation of 0.22 J/m² for this one", "HgI₂ ends, before relaxing and in one cell of its face, in I, Hg at 1.8 Å", "GeSb₂Te₄ ends, before relaxing and in one cell of its face, in Te, Sb at 1.7 Å"], "other_endings": [], "bonding": "shortest distance across 3.82 Å (Te–I, the film's atom first); contacts within 1.17 times their covalent radii and 0.7 Å of both atoms' shortest: none", "structure": {"cell_A": [[4.403, 0.0, 0.0], [0.0, 22.013, 0.0], [0.0, 0.0, 64.0]], "symbols": "I Hg I I Hg I I Hg I I Hg I I Hg I I Hg I I Hg I I Hg I I Hg I I Hg I I Hg I I Hg I I Hg I I Hg I I Hg I I Hg I I Hg I I Hg I I Hg I I Hg I Te Sb Te Ge Te Sb Te Te Sb Te Ge Te Sb Te Te Sb Te Ge Te Sb Te Te Sb Te Ge Te Sb Te Te Sb Te Ge Te Sb Te Te Sb Te Ge Te Sb Te Te Sb Te Ge Te Sb Te Te Sb Te Ge Te Sb Te Te Sb Te Ge Te Sb Te Te Sb Te Ge Te Sb Te Te Sb Te Ge Te Sb Te Te Sb Te Ge Te Sb Te", "substrate_atoms": 60, "positions_from_the_learned_potential_A": [[2.22, 22.01, 7.15], [0.01, 22.01, 8.92], [0.01, 2.2, 10.69], [2.2, 0.0, 13.33], [2.2, 2.2, 15.1], [0.0, 2.2, 16.87], [2.2, 0.0, 19.62], [0.0, 0.0, 21.39], [0.0, 2.2, 23.16], [2.2, 0.02, 25.84], [2.83, 2.21, 27.52], [0.53, 2.22, 29.33], [2.22, 4.4, 7.15], [0.01, 4.4, 8.92], [0.01, 6.6, 10.69], [2.2, 4.4, 13.33], [2.2, 6.6, 15.1], [0.0, 6.6, 16.87], [2.2, 4.4, 19.62], [0.0, 4.4, 21.39], [0.0, 6.6, 23.16], [2.19, 4.39, 25.83], [1.56, 6.57, 27.53], [3.86, 6.6, 29.34], [2.22, 8.8, 7.15], [0.01, 8.8, 8.92], [0.01, 11.0, 10.69], [2.2, 8.81, 13.33], [2.2, 11.01, 15.1], [0.0, 11.01, 16.87], [2.2, 8.81, 19.62], [0.0, 8.81, 21.39], [0.0, 11.01, 23.16], [2.07, 8.77, 25.83], [2.55, 10.96, 27.53], [0.27, 10.96, 29.34], [2.22, 13.21, 7.15], [0.01, 13.2, 8.92], [0.01, 15.41, 10.69], [2.2, 13.21, 13.33], [2.2, 15.41, 15.1], [0.0, 15.41, 16.87], [2.2, 13.21, 19.62], [0.0, 13.21, 21.39], [0.0, 15.41, 23.16], [2.31, 13.22, 25.86], [2.72, 15.46, 27.53], [0.42, 15.41, 29.35], [2.22, 17.61, 7.15], [0.01, 17.6, 8.92], [0.01, 19.81, 10.69], [2.2, 17.61, 13.33], [2.2, 19.81, 15.1], [0.0, 19.81, 16.87], [2.2, 17.61, 19.62], [0.0, 17.61, 21.39], [0.0, 19.81, 23.16], [2.1, 17.62, 25.84], [1.56, 19.84, 27.52], [3.85, 19.81, 29.32], [1.05, 8.29, 56.85], [3.24, 9.49, 55.18], [1.05, 10.68, 53.19], [1.03, 8.18, 51.56], [3.25, 9.39, 49.88], [3.24, 6.93, 47.9], [1.05, 8.14, 46.23], [3.25, 9.44, 43.33], [1.03, 10.65, 41.66], [1.05, 8.18, 39.68], [3.24, 9.4, 38.01], [3.24, 6.91, 36.38], [1.06, 8.09, 34.36], [3.22, 9.29, 32.69], [3.25, 4.63, 56.85], [1.04, 5.82, 55.18], [3.25, 7.01, 53.19], [3.24, 4.51, 51.56], [1.05, 5.72, 49.88], [1.04, 3.26, 47.9], [3.25, 4.47, 46.23], [1.05, 5.77, 43.33], [3.24, 6.98, 41.66], [3.25, 4.52, 39.68], [1.03, 5.73, 38.01], [1.07, 3.24, 36.4], [3.22, 4.42, 34.38], [1.09, 5.59, 32.7], [1.05, 0.96, 56.85], [3.24, 2.15, 55.18], [1.05, 3.34, 53.19], [1.03, 0.84, 51.56], [3.25, 2.05, 49.88], [3.24, 21.61, 47.9], [1.05, 0.8, 46.23], [3.25, 2.1, 43.33], [1.03, 3.31, 41.66], [1.05, 0.85, 39.68], [3.24, 2.07, 38.01], [3.23, 21.59, 36.41], [1.06, 0.76, 34.41], [3.2, 1.93, 32.73], [3.25, 19.3, 56.85], [1.04, 20.5, 55.18], [3.25, 21.68, 53.19], [3.24, 19.19, 51.56], [1.05, 20.4, 49.88], [1.04, 17.94, 47.9], [3.25, 19.14, 46.23], [1.05, 20.44, 43.33], [3.24, 21.65, 41.66], [3.25, 19.19, 39.68], [1.03, 20.41, 38.01], [1.07, 17.92, 36.4], [3.24, 19.11, 34.4], [1.1, 20.31, 32.73], [1.05, 15.63, 56.85], [3.24, 16.83, 55.18], [1.05, 18.01, 53.19], [1.03, 15.52, 51.56], [3.25, 16.73, 49.88], [3.24, 14.27, 47.9], [1.05, 15.47, 46.23], [3.25, 16.78, 43.33], [1.03, 17.99, 41.66], [1.05, 15.52, 39.68], [3.24, 16.74, 38.01], [3.24, 14.25, 36.38], [1.05, 15.44, 34.37], [3.22, 16.66, 32.71], [3.25, 11.96, 56.85], [1.04, 13.16, 55.18], [3.25, 14.34, 53.19], [3.24, 11.85, 51.56], [1.05, 13.06, 49.88], [1.04, 10.6, 47.9], [3.25, 11.8, 46.23], [1.05, 13.11, 43.33], [3.24, 14.32, 41.66], [3.25, 11.85, 39.68], [1.03, 13.07, 38.01], [1.06, 10.57, 36.37], [3.23, 11.77, 34.37], [1.07, 12.98, 32.7]], "relaxed_positions_A": [[2.22, 22.01, 7.15], [0.01, 22.01, 8.92], [0.01, 2.2, 10.69], [2.2, 0.0, 13.33], [2.2, 2.2, 15.1], [0.0, 2.2, 16.87], [2.2, 0.0, 19.62], [0.0, 0.0, 21.39], [0.0, 2.2, 23.16], [2.2, 0.01, 25.84], [2.79, 2.2, 27.55], [0.51, 2.22, 29.33], [2.22, 4.4, 7.15], [0.01, 4.4, 8.92], [0.01, 6.6, 10.69], [2.2, 4.4, 13.33], [2.2, 6.6, 15.1], [0.0, 6.6, 16.87], [2.2, 4.4, 19.62], [0.0, 4.4, 21.39], [0.0, 6.6, 23.16], [2.21, 4.4, 25.84], [1.6, 6.57, 27.55], [3.88, 6.6, 29.34], [2.22, 8.8, 7.15], [0.01, 8.8, 8.92], [0.01, 11.0, 10.69], [2.2, 8.81, 13.33], [2.2, 11.01, 15.1], [0.0, 11.01, 16.87], [2.2, 8.81, 19.62], [0.0, 8.81, 21.39], [0.0, 11.01, 23.16], [2.08, 8.78, 25.83], [2.52, 10.96, 27.56], [0.26, 10.95, 29.34], [2.22, 13.21, 7.15], [0.01, 13.2, 8.92], [0.01, 15.41, 10.69], [2.2, 13.21, 13.33], [2.2, 15.41, 15.1], [0.0, 15.41, 16.87], [2.2, 13.21, 19.62], [0.0, 13.21, 21.39], [0.0, 15.41, 23.16], [2.35, 13.21, 25.86], [2.68, 15.45, 27.56], [0.41, 15.42, 29.34], [2.22, 17.61, 7.15], [0.01, 17.6, 8.92], [0.01, 19.81, 10.69], [2.2, 17.61, 13.33], [2.2, 19.81, 15.1], [0.0, 19.81, 16.87], [2.2, 17.61, 19.62], [0.0, 17.61, 21.39], [0.0, 19.81, 23.16], [2.12, 17.62, 25.84], [1.6, 19.84, 27.54], [3.88, 19.8, 29.32], [1.05, 8.29, 56.88], [3.24, 9.49, 55.22], [1.05, 10.67, 53.23], [1.03, 8.18, 51.59], [3.25, 9.39, 49.92], [3.24, 6.93, 47.94], [1.05, 8.13, 46.27], [3.25, 9.44, 43.37], [1.03, 10.65, 41.7], [1.05, 8.18, 39.72], [3.23, 9.4, 38.05], [3.24, 6.92, 36.37], [1.05, 8.08, 34.38], [3.22, 9.29, 32.7], [3.25, 4.62, 56.88], [1.03, 5.82, 55.22], [3.25, 7.0, 53.23], [3.23, 4.51, 51.59], [1.05, 5.72, 49.92], [1.04, 3.26, 47.94], [3.25, 4.46, 46.27], [1.05, 5.77, 43.37], [3.23, 6.98, 41.7], [3.25, 4.51, 39.72], [1.03, 5.73, 38.05], [1.07, 3.25, 36.39], [3.23, 4.42, 34.41], [1.09, 5.6, 32.72], [1.05, 0.95, 56.88], [3.24, 2.15, 55.22], [1.05, 3.34, 53.23], [1.03, 0.84, 51.59], [3.25, 2.05, 49.92], [3.24, 21.61, 47.94], [1.05, 0.8, 46.27], [3.25, 2.1, 43.37], [1.03, 3.31, 41.7], [1.05, 0.84, 39.72], [3.23, 2.06, 38.05], [3.23, 21.59, 36.39], [1.05, 0.75, 34.42], [3.2, 1.94, 32.74], [3.25, 19.3, 56.88], [1.03, 20.49, 55.22], [3.25, 21.68, 53.23], [3.23, 19.18, 51.59], [1.05, 20.39, 49.92], [1.04, 17.94, 47.94], [3.25, 19.14, 46.27], [1.05, 20.44, 43.37], [3.23, 21.65, 41.7], [3.25, 19.19, 39.72], [1.03, 20.41, 38.05], [1.07, 17.93, 36.38], [3.23, 19.1, 34.41], [1.1, 20.32, 32.74], [1.05, 15.63, 56.88], [3.24, 16.83, 55.22], [1.05, 18.01, 53.23], [1.03, 15.52, 51.59], [3.25, 16.72, 49.92], [3.24, 14.27, 47.94], [1.05, 15.47, 46.27], [3.25, 16.77, 43.37], [1.03, 17.98, 41.7], [1.05, 15.52, 39.72], [3.23, 16.74, 38.05], [3.24, 14.25, 36.36], [1.04, 15.43, 34.39], [3.22, 16.66, 32.71], [3.25, 11.96, 56.88], [1.03, 13.16, 55.22], [3.25, 14.34, 53.23], [3.23, 11.85, 51.59], [1.05, 13.06, 49.92], [1.04, 10.6, 47.94], [3.25, 11.8, 46.27], [1.05, 13.1, 43.37], [3.23, 14.31, 41.7], [3.25, 11.85, 39.72], [1.03, 13.07, 38.05], [1.06, 10.58, 36.36], [3.23, 11.76, 34.38], [1.07, 12.98, 32.7]], "largest_force_eV_per_A": 0.018}, "notes_on_the_results": {"warnings": ["Spin–orbit coupling may close or invert GeSb₂Te₄'s gap, so its edges may be out by a few tenths of an eV.", "In r²SCAN's narrower gaps the two crystals' bands overlap, so charge that passes between them may make the offsets too small.", "The comparison with measurements had no search of the whole zone, and took every spin–orbit shift from r²SCAN, so it doesn't test how the edges of GeSb₂Te₄ are found here."]}, "run_times": ["structure search with the learned potential PET-MAD and D3 (144 atoms): 148 s on 16 vCPUs (AMD EPYC).", "r²SCAN+rVV10 potentials and edges of a bulk crystal in our DFT code, 2 runs (6 to 7 atoms): 5 to 18 s each on 16 vCPUs (AMD EPYC, Intel Xeon).", "HSE06 band edges of a bulk crystal in our DFT code, 2 runs (6 to 7 atoms): 13 to 31 s each on 16 vCPUs (AMD EPYC).", "r²SCAN+rVV10 relaxation of a slab in our DFT code, 3 runs (60 to 144 atoms): 94 to 810 s each on 16 vCPUs (AMD EPYC, Intel Xeon).", "r²SCAN+rVV10 single point of a slab in our DFT code, 3 runs (60 to 144 atoms): 79 to 766 s each on 16 vCPUs (AMD EPYC, Intel Xeon).", "HSE06 band edges of HgI₂, at listed points and over the zone, in our DFT code (6 atoms): 14 s on 16 vCPUs (AMD EPYC).", "HSE06 band edges of GeSb₂Te₄, at listed points and over the zone, in our DFT code (7 atoms): 35 s on 16 vCPUs (Intel Xeon).", "HSE06 band edges of GeSb₂Te₄ over the zone, without and with spin–orbit coupling, each started from r²SCAN, in our DFT code (7 atoms): 131 s on 16 vCPUs (Intel Xeon)."]}